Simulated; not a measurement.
{"formula": "SrReO3", "space_group": "C2/m", "property": "effective masses", "method": {"name": "r²SCAN without spin–orbit coupling or phonons, as the bare bands' conductivity masses, averaged over each edge's carriers at 300 K", "program": "The DFT code and BoltzTraP2 26.3.1"}, "notes": ["A carrier's mass is the harmonic mean over directions.", "The distance to the next band is the least at one k-point, among the states within 0.1 eV of the edge.", "Spin–orbit coupling on its heavy atoms can change the masses markedly.", "Coordinates of k are in the reciprocal axes of the conventional cell."], "caution": "Some of these results are doubtful; see the notes after them.", "structure": {"cell": {"a": 12.711, "b": 5.758, "c": 4.3, "beta": 103.45}, "sites": [["Sr", "4i", 0.1593, 0, 0.2036], ["Re", "4i", 0.4338, 0, 0.2721], ["O", "4g", 0, 0.2854, 0], ["O", "8j", 0.1585, 0.2625, 0.688]], "relaxed_in": "r²SCAN", "starting_structure": "a guess, made by putting other elements into another crystal's structure, and relaxing or resizing it with learned potentials"}, "values": {"electron_mass_mₑ": 2.0, "electron_masses_by_direction_mₑ": {"at 27° from [101]": 2.9, "across that direction": 1.8}, "electron_density_of_states_mass_mₑ": 2.0, "effective_density_of_conduction_states_at_300_K_per_cm3": 7e+19, "conduction_bottom_at": "zone-boundary point k = (0, 0, 0.5)", "distance_to_the_next_conduction_band_eV": 1.03, "hole_mass_mₑ": 2.7, "hole_masses_by_direction_mₑ": {"at 5° from c": 1.6, "along b": 2.4, "at 5° from the normal to the bc plane": 17}, "hole_density_of_states_mass_mₑ": 4.2, "effective_density_of_valence_states_at_300_K_per_cm3": 2.1e+20, "valence_top_at": "zone-boundary point k = (0, 0, 0.5)", "distance_to_the_next_valence_band_eV": 0.97}, "ground_state": {"method": "r²SCAN", "program": "dft", "energy_above_hull_meV_per_atom": 0, "magnetic_order": "none"}, "notes_on_the_results": {"notes": ["The gap of these bands, 0.91 eV, is well under HSE06's with spin–orbit coupling, 1.79, so their edges may be other states than the real ones, or have other shapes.", "The remaining notes are on the crystal's structure and ground state.", "At its size, the gap in r²SCAN is typically 20 to 40% too narrow, by our tests, and can be under half the real one."], "on_the_method": {"known_error": "These bands' gap is far from HSE06's, which our tests don't cover, and a light band's mass can then be off by a factor of two or more."}}, "run_times": {"this_property": ["r²SCAN single point with band energies, 5 runs (10 atoms, 144 k-points): from 9 s (bands at 116 k-points) to 18 s (bands at 274 k-points) on 16 vCPUs (Intel Xeon), summing to 65 s.", "BoltzTraP2, band interpolation and Boltzmann transport (10 atoms, 3 bands, 466 irreducible k-points): 7 s on 4 vCPUs (Intel Xeon).", "Together these used 18 vCPU-minutes."]}}